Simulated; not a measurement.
{"material": "Cmcm InI(010) on P-3m1 La₂O₂S(0001)", "family": "junctions of semiconductors and insulators", "design": {"substrate": "La2O2S", "film": "InI", "fit": 1}, "method": "One abrupt interface between two stoichiometric slabs in vacuum, at 0 K, with the film strained to the substrate. Indices are on the axes of each space group's standard setting. Each crystal was relaxed beforehand in r²SCAN+rVV10 in VASP. The learned potential PET-MAD ranked its faces and endings, and with D3 chose the arrangement, and but for magnetic metals and some other magnets set the film's thinning and inner displacements and each slab's far face, which DFT holds as they are. r²SCAN+rVV10 in our DFT code (PAW, 480 eV, dipole correction) relaxed up to 6 Å on each side of the interface, and the same atoms of each slab alone, for up to three pairs of endings. The values are those of the pair with the highest work of separation less the cost of its two cuts, which is the potential's less what the bare slabs gain in DFT. Band edges are those of the unstrained bulk crystals in HSE06, plus any spin–orbit shift from r²SCAN in VASP, lined up by the atoms' potentials in each slab's middle, and followed to the interface along any field there.", "check_against_measurements": {"summary": "The valence offsets were compared with published measurements on 103 pairs, whatever face was measured, and the conduction offsets on 40, many of them derived from measured gaps. They were 0.91 and 0.93 eV off (root mean square). Half of the valence offsets were within 0.38 eV, but 19 missed by over 1 eV, and the worst by 3.9 eV. Sorted afterwards, those with a face that is said to be made neutral by a partly filled plane, or with a warning of a field, did no better than predicting no change, and those with a gap of over 6 eV were about 1.2 eV off. The work and the dipole are unchecked. About a fifth of the library was added after this comparison: most of its magnets, ordered alloys and semimetals, every crystal of over 24 atoms, and those with Pr, Nd or a noble gas.", "properties": {"valence offset": {"bar": "missed, with a mean error in a change of 0.92 eV, against a bar of 0.35 and 1.76 for predicting no change", "least_change_taken_as_resolved": "0.95 eV"}, "conduction offset": {"bar": "missed, with a mean error in a change of 0.70 eV, against a bar of 0.35 and 1.42 for predicting no change", "least_change_taken_as_resolved": "0.95 eV"}}}, "known_limit": "Our DFT code often warns that a k-mesh, which is shifted off Γ, lacks the crystal's symmetry. For 107 bulk crystals with that warning, the HSE06 gaps were within 0.1 eV of VASP's. Its effect on the slabs is untested.", "warnings": ["Nothing tests how far the two crystals would react in time, or whether this interface could be grown. Other faces, endings or oxygen contents can give very different values."], "substrate": {"formula": "La2O2S", "space_group": "P-3m1", "lattice_lengths_A": [4.042, 4.042, 6.931], "face": "(0001)", "cells_in_the_ending": 1, "outer_planes_before_relaxing": "O, La at 0.6 Å, S at 2.6 Å", "on_the_relaxed_bare_face": "each element's outermost atom lies at a depth of 0.0 Å for O, 0.6 Å for La and 2.5 Å for S", "hse06_gap_eV": 4.08, "r2scan_rvv10_gap_without_spin_orbit_coupling_eV": 3.34, "spin_orbit_coupling_included": true, "bare_ionisation_energy_eV": 5.58, "bare_electron_affinity_eV": 1.49}, "film": {"formula": "InI", "space_group": "Cmcm", "lattice_lengths_A": [4.852, 12.628, 4.711], "face": "(010)", "cells_in_the_ending": 1, "outer_planes_before_relaxing": "In, I at 0.6 Å", "on_the_relaxed_bare_face": "each element's outermost atom lies at a depth of 0.0 Å for In and 0.5 Å for I", "note": "The lattice lengths are the unstrained crystal's, and the bare levels the strained film's.", "hse06_gap_eV": 1.42, "r2scan_rvv10_gap_without_spin_orbit_coupling_eV": 1.26, "spin_orbit_coupling_included": true, "bare_ionisation_energy_eV": 4.66, "bare_electron_affinity_eV": 3.25}, "fit": "3 cells of InI(010) on 5 of La₂O₂S(0001), with [101] along [1-100], in 70.8 Å² and 123 atoms; the film is strained by +4.1% and −0.9% in the plane and −0.6% along its normal", "values": {"valence_offset_eV": 1.36, "conduction_offset_eV": -1.3, "work_of_separation_J_per_m2": 0.4, "shortest_distance_across_A": 2.56, "interface_dipole_eV": 0.45, "alignment": "straddling (type I), with the lower conduction edge in InI and the higher valence edge in InI"}, "standard_errors": {}, "definitions": {"valence_offset_eV": "The film's valence edge less the substrate's.", "conduction_offset_eV": "The film's conduction edge less the substrate's.", "work_of_separation_J_per_m2": "The energy to part the interface into two relaxed slabs, with the film still strained.", "shortest_distance_across_A": "The shortest distance between an atom of the substrate and one of the film.", "interface_dipole_eV": "How far joining raises the film's levels against the substrate's, from where a common vacuum level puts them."}, "search": ["the learned potential PET-MAD, with D3's dispersion, relaxed 32 placings, and has a work of separation of 0.44 J/m² for this one", "La₂O₂S ends, before relaxing and in one cell of its face, in O, La at 0.6 Å, S at 2.6 Å", "InI ends, before relaxing and in one cell of its face, in In, I at 0.6 Å"], "other_endings": [], "bonding": "shortest distance across 2.56 Å (In–O, the film's atom first); contacts within 1.17 times their covalent radii and 0.7 Å of both atoms' shortest: In–La 1.4 per nm² at 3.49 Å, I–La 2.8 per nm² at 3.63–3.65 Å", "structure": {"cell_A": [[0.0, 7.002, 0.0], [-10.106, -3.501, 0.0], [0.0, 0.0, 57.6]], "symbols": "O La S La O O La S La O O La S La O O La S La O O La S La O O La S La O O La S La O O La S La O O La S La O O La S La O O La S La O O La S La O O La S La O O La S La O O La S La O In I I In In I I In In I I In In I I In In I I In In I I In In I I In In I I In In I I In In I I In In I I In In I I In", "substrate_atoms": 75, "positions_from_the_learned_potential_A": [[-8.09, 2.33, 6.73], [-6.07, 1.16, 7.3], [-8.09, 0.0, 9.27], [-8.09, 2.33, 11.22], [-6.06, 1.17, 11.85], [-8.08, 2.33, 13.63], [-6.06, 1.17, 14.27], [-8.08, 0.0, 16.21], [-8.08, 2.33, 18.15], [-6.06, 1.17, 18.79], [-8.08, 2.33, 20.57], [-6.07, 1.16, 21.19], [-8.12, 0.01, 23.13], [-8.04, 2.35, 25.09], [-6.06, 1.17, 25.57], [-4.05, 2.33, 6.73], [-2.03, 1.16, 7.3], [-4.05, 0.0, 9.27], [-4.05, 2.33, 11.22], [-2.02, 1.17, 11.85], [-4.04, 2.33, 13.63], [-2.02, 1.17, 14.27], [-4.04, 0.0, 16.21], [-4.04, 2.33, 18.15], [-2.02, 1.17, 18.79], [-4.04, 2.33, 20.57], [-2.02, 1.17, 21.21], [-4.02, 0.01, 23.13], [-4.07, 2.35, 25.08], [-2.0, 1.16, 25.76], [-6.07, -1.17, 6.73], [-4.05, 4.66, 7.3], [-6.07, 3.5, 9.27], [-6.07, -1.17, 11.22], [-4.04, 4.67, 11.85], [-6.06, -1.17, 13.63], [-4.04, 4.67, 14.27], [-6.06, 3.5, 16.21], [-6.06, -1.17, 18.15], [-4.04, 4.67, 18.79], [-6.06, -1.17, 20.57], [-4.04, 4.67, 21.2], [-6.07, 3.5, 23.1], [-6.06, -1.16, 25.03], [-4.07, 4.65, 25.61], [-0.01, 2.33, 6.73], [-8.09, -2.34, 7.3], [-0.0, 0.0, 9.27], [-0.01, 2.33, 11.22], [-8.08, -2.33, 11.85], [-0.0, 2.33, 13.63], [-8.08, -2.33, 14.27], [0.0, 0.0, 16.21], [-0.0, 2.33, 18.15], [-8.08, -2.33, 18.79], [-0.0, 2.33, 20.57], [-8.1, -2.34, 21.2], [-0.01, 7.0, 23.17], [-10.08, -1.18, 25.18], [-8.05, -2.35, 25.62], [-2.03, 5.83, 6.73], [-0.01, 4.66, 7.3], [-2.03, 3.5, 9.27], [-2.03, 5.83, 11.22], [-0.0, 4.67, 11.85], [-2.02, 5.83, 13.63], [-0.0, 4.67, 14.27], [-2.02, 3.5, 16.21], [-2.02, 5.83, 18.15], [-0.0, 4.67, 18.79], [-2.02, 5.83, 20.57], [-0.01, 4.67, 21.21], [-2.01, 3.5, 23.16], [-2.05, 5.82, 25.17], [-0.03, 4.66, 25.77], [-7.82, 0.57, 50.87], [-1.08, 4.07, 50.34], [-1.08, 0.56, 47.68], [-1.09, 4.06, 47.14], [-9.5, -1.18, 44.61], [-9.5, 2.32, 44.06], [-9.5, -1.18, 41.42], [-2.76, 2.32, 40.86], [-7.81, 0.57, 38.34], [-1.08, 4.07, 37.78], [-1.08, 0.57, 35.14], [-1.08, 4.07, 34.59], [-9.56, -1.19, 32.13], [-9.5, 2.31, 31.56], [-9.53, -1.19, 28.79], [-2.63, 2.02, 28.23], [-4.45, 4.07, 50.87], [-7.82, 4.07, 50.34], [-7.82, 0.56, 47.68], [-7.83, 4.06, 47.14], [-6.13, 2.32, 44.61], [-6.13, -1.18, 44.06], [-6.13, 2.32, 41.42], [-9.5, 2.32, 40.86], [-4.44, 4.07, 38.34], [-7.82, 4.07, 37.78], [-7.82, 0.57, 35.14], [-7.81, 4.07, 34.59], [-6.13, 2.38, 32.03], [-6.13, -1.07, 31.49], [-6.12, 2.47, 28.85], [-9.6, 2.04, 28.22], [-1.08, 0.57, 50.87], [-4.45, 0.57, 50.34], [-4.45, 4.07, 47.68], [-4.46, 0.56, 47.14], [-2.76, 5.82, 44.61], [-2.76, 2.32, 44.06], [-2.76, 5.82, 41.42], [-6.13, -1.18, 40.86], [-1.08, 0.57, 38.34], [-4.45, 0.57, 37.78], [-4.45, 4.07, 35.14], [-4.45, 0.57, 34.59], [-2.66, 5.89, 32.12], [-2.74, 2.24, 31.56], [-2.7, 5.78, 28.79], [-6.12, -1.36, 28.43]], "relaxed_positions_A": [[-8.09, 2.33, 6.73], [-6.07, 1.16, 7.3], [-8.09, 0.0, 9.27], [-8.09, 2.33, 11.22], [-6.06, 1.17, 11.85], [-8.08, 2.33, 13.63], [-6.06, 1.17, 14.27], [-8.08, 0.0, 16.21], [-8.08, 2.33, 18.15], [-6.06, 1.17, 18.79], [-8.08, 2.33, 20.57], [-6.06, 1.16, 21.2], [-8.12, 0.01, 23.14], [-8.04, 2.36, 25.06], [-6.06, 1.17, 25.53], [-4.05, 2.33, 6.73], [-2.03, 1.16, 7.3], [-4.05, 0.0, 9.27], [-4.05, 2.33, 11.22], [-2.02, 1.17, 11.85], [-4.04, 2.33, 13.63], [-2.02, 1.17, 14.27], [-4.04, 0.0, 16.21], [-4.04, 2.33, 18.15], [-2.02, 1.17, 18.79], [-4.04, 2.33, 20.57], [-2.02, 1.17, 21.21], [-4.01, 0.01, 23.13], [-4.08, 2.36, 25.05], [-2.02, 1.16, 25.78], [-6.07, -1.17, 6.73], [-4.05, 4.66, 7.3], [-6.07, 3.5, 9.27], [-6.07, -1.17, 11.22], [-4.04, 4.67, 11.85], [-6.06, -1.17, 13.63], [-4.04, 4.67, 14.27], [-6.06, 3.5, 16.21], [-6.06, -1.17, 18.15], [-4.04, 4.67, 18.79], [-6.06, -1.17, 20.57], [-4.03, 4.67, 21.2], [-6.07, 3.5, 23.1], [-6.06, -1.15, 25.01], [-4.08, 4.65, 25.57], [-0.01, 2.33, 6.73], [-8.09, -2.34, 7.3], [-0.0, 0.0, 9.27], [-0.01, 2.33, 11.22], [-8.08, -2.33, 11.85], [0.0, 2.33, 13.63], [-8.08, -2.33, 14.27], [0.0, 0.0, 16.21], [0.0, 2.33, 18.15], [-8.08, -2.33, 18.79], [0.0, 2.33, 20.57], [-8.09, -2.33, 21.2], [-0.02, 6.99, 23.18], [-10.07, -1.19, 25.16], [-8.05, -2.35, 25.58], [-2.03, 5.83, 6.73], [-0.01, 4.66, 7.3], [-2.03, 3.5, 9.27], [-2.03, 5.83, 11.22], [0.0, 4.67, 11.85], [-2.02, 5.83, 13.63], [0.0, 4.67, 14.27], [-2.02, 3.5, 16.21], [-2.02, 5.83, 18.15], [0.0, 4.67, 18.79], [-2.02, 5.83, 20.57], [-0.0, 4.67, 21.21], [-2.0, 3.49, 23.18], [-2.06, 5.82, 25.16], [-0.01, 4.67, 25.79], [-7.81, 0.57, 50.9], [-1.07, 4.08, 50.37], [-1.08, 0.57, 47.71], [-1.09, 4.06, 47.17], [-9.49, -1.18, 44.64], [-9.49, 2.32, 44.09], [-9.49, -1.18, 41.45], [-2.75, 2.32, 40.89], [-7.8, 0.57, 38.37], [-1.07, 4.07, 37.81], [-1.07, 0.57, 35.17], [-1.07, 4.07, 34.62], [-9.57, -1.19, 32.11], [-9.5, 2.3, 31.58], [-9.53, -1.24, 28.76], [-2.59, 1.94, 28.19], [-4.44, 4.07, 50.9], [-7.81, 4.08, 50.37], [-7.81, 0.57, 47.71], [-7.82, 4.06, 47.17], [-6.12, 2.32, 44.64], [-6.12, -1.18, 44.09], [-6.12, 2.32, 41.45], [-9.49, 2.32, 40.89], [-4.44, 4.07, 38.37], [-7.81, 4.07, 37.81], [-7.81, 0.57, 35.17], [-7.81, 4.07, 34.62], [-6.12, 2.38, 32.01], [-6.12, -1.09, 31.53], [-6.11, 2.46, 28.85], [-9.62, 1.95, 28.18], [-1.07, 0.57, 50.9], [-4.44, 0.57, 50.37], [-4.44, 4.07, 47.71], [-4.45, 0.56, 47.17], [-2.75, 5.82, 44.64], [-2.75, 2.32, 44.09], [-2.75, 5.82, 41.45], [-6.12, -1.18, 40.89], [-1.07, 0.57, 38.37], [-4.44, 0.57, 37.81], [-4.44, 4.07, 35.17], [-4.44, 0.57, 34.62], [-2.63, 5.92, 32.1], [-2.72, 2.26, 31.57], [-2.69, 5.75, 28.76], [-6.12, -1.38, 28.5]], "largest_force_eV_per_A": 0.015}, "run_times": ["structure search with the learned potential PET-MAD and D3 (123 atoms): 116 s on 16 vCPUs (AMD EPYC).", "r²SCAN+rVV10 potentials and edges of a bulk crystal in our DFT code, 2 runs (4 to 5 atoms): 4 to 5 s each on 16 vCPUs (AMD EPYC).", "HSE06 band edges of a bulk crystal in our DFT code, 2 runs (4 to 5 atoms): 8 s each on 16 vCPUs (AMD EPYC).", "r²SCAN+rVV10 relaxation of a slab in our DFT code, 3 runs (48 to 123 atoms): 82 to 938 s each on 16 vCPUs (Intel Xeon).", "r²SCAN+rVV10 single point of a slab in our DFT code, 3 runs (48 to 123 atoms): 41 to 232 s each on 16 vCPUs (Intel Xeon)."]}